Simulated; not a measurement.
{"formula": "SrScAu2", "space_group": "Fm-3m", "property": "orbital make-up of the electronic states", "method": {"name": "r²SCAN, with Löwdin's projections of the states", "program": "our DFT code", "known_error": "In our tests on 61 crystals, our DFT code and VASP agreed within 0.05 eV on a centre and 1 point on a share nine times in ten, but another choice of orbitals often changes a share by 10 to 60% of itself, and typically moves a centre by 0.1 eV, or by 0.3 for an early metal's d and 0.7 for a metal's p."}, "notes": ["Our DFT code projects the states on free atoms' orbitals, made orthogonal by Löwdin's method, and our own script averages over energy, so counts and shares are approximate.", "A shell's centre is the mean energy of the middle 80% of its filled states, over all its element's atoms, and its marks are the means around their 10% and 90% points. Its count includes its share of the bonds, so a formally empty shell has one too.", "Energies are from the Fermi level, and states are counted down to −12 eV, or −17 for Sc 3d. A shell may have gaps between its marks, so its centre is a mean and needn't be a level. Weight in a distant band can pull a mark far out, and the centre too.", "Densities of states are of both spins, and are converged to about 5%, except beside narrow peaks and in dips. Those at the Fermi level are averaged over about 0.1 eV, so beside a steep edge they take in its tail.", "The rest of the states lies in shells that aren't named, such as most elements' outer s, or in no orbital, as between the atoms. Most metals' empty p shells aren't projected on, so their neighbours' counts and shares take in part of that weight.", "The empty d shell of Sr is projected on for the shares, and not for the counts.", "The d shells of Sr and Sc are wide enough to take in part of the neighbours' states, so their weight in the filled states and at the Fermi level can be too high.", "These states are calculated without spin–orbit coupling, which would split Au 5d."], "structure": {"cell": {"a": 7.177}, "sites": [["Sr", "4a", 0, 0, 0], ["Sc", "4b", 0.5, 0.5, 0.5], ["Au", "8c", 0.25, 0.25, 0.25]], "relaxed_in": "r²SCAN", "starting_structure": "a guess, made by putting other elements into a known structure and scaling its cell"}, "values": {"filled_shells": {"Sc 3d": {"electrons_per_atom": 1.8, "centre_eV": -1.83, "lower_mark_eV": -5.1, "upper_mark_eV": -0.1}, "Au 5d": {"electrons_per_atom": 9.7, "centre_eV": -4.75, "lower_mark_eV": -5.4, "upper_mark_eV": -4.0}}, "states_at_the_fermi_level_per_eV_per_atom": 0.81, "mean_states_per_eV_per_atom_in_ranges_from_the_fermi_level": {"−1.5 to 0 eV": 0.46, "−0.3 to 0 eV": 0.75, "0 to 0.3 eV": 0.7, "0 to 1.5 eV": 1.2}, "shares_at_the_fermi_level_percent": {"Sc 3d": 41, "Sr 4d": 20, "Au 5d": 7, "the rest": 33}, "states_at_the_fermi_level_per_eV_per_atom_of_its_element": {"Sr 4d": 0.64, "Sc 3d": 1.33, "Au 5d": 0.11}}, "ground_state": {"method": "r²SCAN", "program": "our DFT code", "energy_above_hull_meV_per_atom": 231, "magnetic_order": "none"}, "notes_on_the_results": {"notes": ["Within 1.5 eV of the Fermi level the density of states, per eV and atom and averaged over about 0.1 eV, is highest (2.10) at +1.05 eV. Within 1.5 eV of the Fermi level it is lowest (0.13) at the lower end of that range."]}, "run_times": {"this_property": ["Our DFT code, r²SCAN single point with density of states, 2 runs (4 atoms, 9×9×9 k-mesh, 16×16×16 k-mesh for the density of states): 14 to 17 s each on 4 vCPUs (AMD EPYC).", "Of these, the runs added for the analysis of the shells (methods run: r²SCAN) used 56 vCPU-seconds.", "Of these, the runs added for the analysis of the Fermi level (methods run: r²SCAN) used 68 vCPU-seconds.", "A calculation may also rest on runs that weren't added for it."]}}